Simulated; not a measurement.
{"material": "Pm-3m YAg(111) on P-3m1 ZrS₂(0001)", "family": "metals on semiconductors and insulators", "design": {"substrate": "ZrS2", "film": "YAg", "fit": 1}, "method": "One abrupt interface between two stoichiometric slabs in vacuum, at 0 K, with the film strained to the substrate. Indices are on the axes of each space group's standard setting. Each crystal was relaxed beforehand in r²SCAN+rVV10 in VASP. The learned potential PET-MAD ranked its faces and endings, and with D3 chose the arrangement, and but for magnetic metals and some other magnets set the film's thinning and inner displacements and each slab's far face, which DFT holds as they are. r²SCAN+rVV10 in our DFT code (PAW, 480 eV, dipole correction) relaxed up to 6 Å on each side of the interface, and the same atoms of each slab alone, for up to three pairs of endings. The values are those of the pair with the highest work of separation less the cost of its two cuts, which is the potential's less what the bare slabs gain in DFT. Band edges are those of the unstrained bulk crystals in HSE06, plus any spin–orbit shift from r²SCAN in VASP, lined up by the atoms' potentials in each slab's middle, and followed to the interface along any field there.", "check_against_measurements": {"summary": "The barriers were compared with published measurements on 249 pairs, whatever face was measured and with a pair's two barriers related by its measured gap, and were 0.45 eV off for electrons and 0.53 for holes (root mean square), with the largest misses on wide gaps. Their differences between two substrates under one metal beat predicting none, though for electrons only narrowly without the gaps of over 5 eV, but those between two metals on one substrate didn't: they were 0.44 eV off against 0.38, though 70% of those measured at 0.2 eV or more had the right sign. The works were compared with those of 62 pairs, mostly from liquid drops on ceramics or glass and then raised by 28% (the median by which the solid metals' calculated surface energies exceed their liquids' measured surface tensions), and were 0.76 J/m² too high on average, most of all on nitrides, SiC and diamond, and their differences were worse than predicting none (1.04 against 0.54 J/m²). The dipole is unchecked. Where two metals' barriers were calculated to differ by 0.65 eV or more, the measured difference was typically a third of that, so a ranking of metals is the calculation's, and may not hold in real contacts. The 25 electron barriers that were calculated at 0.6 eV or less, with 1.5 eV or more for holes, were 0.5 eV too low on average. About a fifth of the library was added after this comparison: most of its magnets, ordered alloys and semimetals, every crystal of over 24 atoms, and those with Pr, Nd or a noble gas. Eleven electron barriers with those metals, seven of them Cr's, were then 0.77 eV off, or 0.43 without Cr on BN, which was 2.2 eV too low. Three more were stopped unfinished.", "properties": {"electron barrier": {"bar": "missed, with an error in a change of substrate of 0.63 eV, against a bar of 0.40 and 1.31 for predicting no change", "least_change_taken_as_resolved": "0.65 eV"}, "hole barrier": {"bar": "missed, with an error in a change of substrate of 0.80 eV, against a bar of 0.40 and 1.71 for predicting no change", "least_change_taken_as_resolved": "0.8 eV"}}, "failed": {"a barrier's change between two metals on one substrate": "an error of 0.44 eV, against a bar of 0.40 and 0.38 for predicting no change", "work of separation": "an error in a change of 1.04 J/m², against a bar of 0.45 and 0.54 for predicting no change"}}, "known_limit": "Against measurements of liquid metals on crystals with a gap, this method's works of separation did worse than predicting no change. They are those of ideal, clean faces, and can be many times the measured ones, above all on diamond, SiC and nitrides.", "warnings": ["Nothing tests how far the two crystals would react in time, or whether this interface could be grown. Other faces, endings or oxygen contents can give very different values."], "caution": "Some of these results are doubtful; see the notes after them.", "substrate": {"formula": "ZrS2", "space_group": "P-3m1", "lattice_lengths_A": [3.678, 3.678, 5.856], "face": "(0001)", "cells_in_the_ending": 1, "outer_planes_before_relaxing": "S, Zr at 1.4 Å, S at 2.9 Å", "on_the_relaxed_bare_face": "each element's outermost atom lies at a depth of 0.0 Å for S and 1.4 Å for Zr", "hse06_gap_eV": 1.67, "r2scan_rvv10_gap_without_spin_orbit_coupling_eV": 1.17, "spin_orbit_coupling_included": true, "bare_ionisation_energy_eV": 6.84, "bare_electron_affinity_eV": 5.17}, "film": {"formula": "YAg", "space_group": "Pm-3m", "lattice_lengths_A": [3.61, 3.61, 3.61], "face": "(111)", "cells_in_the_ending": 1, "outer_planes_before_relaxing": "Y, Ag at 1.0 Å, Y at 2.1 Å", "on_the_relaxed_bare_face": "each element's outermost atom lies at a depth of 0.0 Å for Y and 1.1 Å for Ag", "note": "The lattice lengths are the unstrained crystal's, and the bare levels the strained film's.", "bare_work_function_eV": 2.52}, "fit": "4 cells of YAg(111) on 7 of ZrS₂(0001), with [1-10] along [5-4-10], in 82.0 Å² and 132 atoms; the film is strained by −4.7% and −4.7% in the plane and +4.6% along its normal", "values": {"electron_barrier_eV": 0.26, "hole_barrier_eV": 1.42, "work_of_separation_J_per_m2": 2.06, "shortest_distance_across_A": 2.63, "interface_dipole_eV": -2.9}, "standard_errors": {"electron_barrier_eV": 0.2, "hole_barrier_eV": 0.2, "interface_dipole_eV": 0.2}, "definitions": {"electron_barrier_eV": "The substrate's conduction edge less the Fermi level.", "hole_barrier_eV": "The Fermi level less the substrate's valence edge.", "work_of_separation_J_per_m2": "The energy to part the interface into two relaxed slabs, with the film still strained.", "shortest_distance_across_A": "The shortest distance between an atom of the substrate and one of the film.", "interface_dipole_eV": "How far joining raises the film's levels against the substrate's, from where a common vacuum level puts them.", "standard_errors": "Rough allowances for tied endings, a field in a slab, charge in r²SCAN's bands or a semimetal's gap on the k-mesh. They aren't statistical, and leave out the method's own error."}, "search": ["the learned potential PET-MAD, with D3's dispersion, relaxed 32 placings of 2 pairs of endings, and has a work of separation of 2.10 J/m² for this one", "ZrS₂ ends, before relaxing and in one cell of its face, in S, Zr at 1.4 Å, S at 2.9 Å", "YAg ends, before relaxing and in one cell of its face, in Y, Ag at 1.0 Å, Y at 2.1 Å"], "other_endings": ["in the same DFT with YAg ending in Ag, Y at 1.0 Å, Ag at 2.1 Å, which ranks 0.23 J/m² behind: electron barrier 0.24 eV, hole barrier 1.43 eV, dipole −1.66 eV and work of separation 1.84 J/m², with a bare work function of 3.75 eV for YAg and Ag–S nearest across (its joined cell's furthest atom, of Ag, moved 3.16 Å; less sure, for charge in r²SCAN's own bands, a rearranged joined cell and a slab that may have changed form)"], "bonding": "shortest distance across 2.63 Å (Y–S, the film's atom first); contacts within 1.17 times their covalent radii and 0.7 Å of both atoms' shortest: Y–S 18.3 per nm² at 2.63–2.92 Å", "structure": {"cell_A": [[-1.839, 9.555, 0.0], [-7.356, -6.37, 0.0], [0.0, 0.0, 48.0]], "symbols": "S Zr S S Zr S S Zr S S Zr S S Zr S S Zr S S Zr S S Zr S S Zr S S Zr S S Zr S S Zr S S Zr S S Zr S S Zr S S Zr S S Zr S S Zr S S Zr S S Zr S S Zr S S Zr S S Zr S S Zr S S Zr S S Zr S S Zr S S Zr S Ag Y Ag Y Ag Y Ag Y Ag Y Ag Y Ag Y Ag Y Ag Y Ag Y Ag Y Ag Y Ag Y Ag Y Ag Y Ag Y Ag Y Ag Y Ag Y Ag Y Ag Y Ag Y Ag Y Ag Y", "substrate_atoms": 84, "positions_from_the_learned_potential_A": [[-3.68, -2.13, 6.92], [-5.52, -3.2, 8.36], [-5.52, -1.07, 9.79], [-3.68, -2.12, 12.71], [-5.52, -3.19, 14.15], [-5.52, -1.06, 15.6], [-3.68, -2.12, 18.57], [-5.52, -3.19, 20.01], [-5.52, -1.06, 21.45], [-3.66, -2.17, 24.35], [-5.51, -3.19, 25.77], [-5.44, -1.0, 27.32], [-5.52, 1.05, 6.92], [-7.36, -0.01, 8.36], [-7.36, 2.12, 9.79], [-5.52, 1.06, 12.71], [-7.36, -0.0, 14.15], [-7.36, 2.12, 15.6], [-5.52, 1.06, 18.57], [-7.36, -0.0, 20.01], [-7.36, 2.12, 21.45], [-5.57, 1.09, 24.35], [-7.41, 0.03, 25.85], [-7.29, 2.2, 27.4], [-1.84, 1.05, 6.92], [-3.68, -0.01, 8.36], [-3.68, 2.12, 9.79], [-1.84, 1.06, 12.71], [-3.68, -0.0, 14.15], [-3.68, 2.12, 15.6], [-1.84, 1.06, 18.57], [-3.68, -0.0, 20.01], [-3.68, 2.12, 21.45], [-1.8, 1.12, 24.35], [-3.68, 0.01, 25.64], [-3.68, 2.04, 27.32], [-3.68, 4.24, 6.92], [-5.52, 3.17, 8.36], [-5.52, 5.3, 9.79], [-3.68, 4.25, 12.71], [-5.52, 3.19, 14.15], [-5.52, 5.31, 15.6], [-3.68, 4.25, 18.57], [-5.52, 3.19, 20.01], [-5.52, 5.31, 21.45], [-3.66, 4.23, 24.4], [-5.53, 3.19, 25.78], [-5.61, 5.35, 27.4], [-7.36, 4.24, 6.92], [-1.84, 9.54, 8.36], [-7.36, -4.25, 9.79], [-7.36, 4.25, 12.71], [0.0, 0.0, 14.15], [-7.36, -4.25, 15.6], [-7.36, 4.25, 18.57], [0.0, 0.0, 20.01], [-7.36, -4.25, 21.45], [-7.36, 4.26, 24.37], [-7.36, -6.35, 25.77], [-7.33, -4.33, 27.4], [-7.36, -2.13, 6.92], [-1.84, 3.17, 8.36], [-1.84, 5.3, 9.79], [-7.36, -2.12, 12.71], [-1.84, 3.19, 14.15], [-1.84, 5.31, 15.6], [-7.36, -2.12, 18.57], [-1.84, 3.19, 20.01], [-1.84, 5.31, 21.45], [-7.34, -2.09, 24.4], [-1.8, 3.23, 25.85], [-1.84, 5.32, 27.36], [-1.84, 7.42, 6.92], [-3.68, 6.36, 8.36], [-1.84, -1.07, 9.79], [-1.84, 7.43, 12.71], [-3.68, 6.37, 14.15], [-1.84, -1.06, 15.6], [-1.84, 7.43, 18.57], [-3.68, 6.37, 20.01], [-1.84, -1.06, 21.45], [-1.87, 7.44, 24.4], [-3.67, 6.33, 25.85], [-1.92, -1.0, 27.32], [-6.44, -0.5, 41.08], [-4.6, -2.63, 40.34], [-7.36, -3.16, 39.15], [-6.44, -0.5, 38.12], [-4.6, -2.63, 37.11], [-7.36, -3.16, 35.96], [-6.44, -0.51, 34.87], [-4.69, -2.84, 33.62], [-7.12, -3.45, 31.72], [-6.42, -0.47, 31.77], [-4.62, -2.62, 30.63], [-7.29, -2.17, 28.87], [-7.36, 4.28, 41.08], [-5.52, 2.15, 40.34], [-8.28, 1.62, 39.15], [-7.36, 4.27, 38.12], [-5.52, 2.15, 37.11], [-8.28, 1.62, 35.96], [-7.36, 4.27, 34.87], [-5.65, 2.32, 33.62], [-8.16, 1.94, 31.73], [-7.36, 4.26, 29.41], [-5.49, 2.15, 30.63], [-1.83, 7.54, 28.87], [-2.76, 2.68, 41.08], [-0.92, 0.56, 40.34], [-3.68, 0.03, 39.15], [-2.76, 2.68, 38.12], [-0.92, 0.56, 37.11], [-3.68, 0.03, 35.96], [-2.76, 2.68, 34.87], [-0.7, 0.58, 33.62], [-3.69, 0.02, 32.86], [-2.73, 2.63, 31.77], [-0.93, 0.51, 30.63], [-3.68, 0.01, 29.23], [-3.68, 7.46, 41.08], [-1.84, 5.34, 40.34], [-4.6, 4.8, 39.15], [-3.68, 7.46, 38.12], [-1.84, 5.34, 37.11], [-4.6, 4.8, 35.96], [-3.68, 7.46, 34.87], [-1.84, 5.34, 33.84], [-4.96, 4.73, 31.71], [-3.73, 7.44, 31.77], [-1.84, 5.33, 30.92], [-3.76, 4.23, 28.87]], "relaxed_positions_A": [[-3.68, -2.13, 6.92], [-5.52, -3.2, 8.36], [-5.52, -1.07, 9.79], [-3.68, -2.12, 12.71], [-5.52, -3.19, 14.15], [-5.52, -1.06, 15.6], [-3.68, -2.12, 18.57], [-5.52, -3.19, 20.01], [-5.52, -1.06, 21.45], [-3.64, -2.14, 24.35], [-5.45, -3.2, 25.75], [-5.43, -1.03, 27.31], [-5.52, 1.05, 6.92], [-7.36, -0.01, 8.36], [-7.36, 2.12, 9.79], [-5.52, 1.06, 12.71], [-7.36, 0.0, 14.15], [-7.36, 2.12, 15.6], [-5.52, 1.06, 18.57], [-7.36, 0.0, 20.01], [-7.36, 2.12, 21.45], [-5.58, 1.07, 24.36], [-7.47, -0.01, 25.88], [-7.32, 2.2, 27.41], [-1.84, 1.05, 6.92], [-3.68, -0.01, 8.36], [-3.68, 2.12, 9.79], [-1.84, 1.06, 12.71], [-3.68, 0.0, 14.15], [-3.68, 2.12, 15.6], [-1.84, 1.06, 18.57], [-3.68, 0.0, 20.01], [-3.68, 2.12, 21.45], [-1.81, 1.12, 24.35], [-3.68, 0.03, 25.62], [-3.69, 2.03, 27.34], [-3.68, 4.24, 6.92], [-5.52, 3.17, 8.36], [-5.52, 5.3, 9.79], [-3.68, 4.25, 12.71], [-5.52, 3.19, 14.15], [-5.52, 5.31, 15.6], [-3.68, 4.25, 18.57], [-5.52, 3.19, 20.01], [-5.52, 5.31, 21.45], [-3.68, 4.21, 24.41], [-5.53, 3.17, 25.79], [-5.61, 5.33, 27.4], [-7.36, 4.24, 6.92], [-1.84, 9.54, 8.36], [-7.36, -4.25, 9.79], [-7.36, 4.25, 12.71], [0.0, 0.0, 14.15], [-7.36, -4.25, 15.6], [-7.36, 4.25, 18.57], [0.0, 0.0, 20.01], [-7.36, -4.25, 21.45], [-7.35, 4.24, 24.35], [-7.36, -6.32, 25.77], [-7.3, -4.3, 27.39], [-7.36, -2.13, 6.92], [-1.84, 3.17, 8.36], [-1.84, 5.3, 9.79], [-7.36, -2.12, 12.71], [-1.84, 3.19, 14.15], [-1.84, 5.31, 15.6], [-7.36, -2.12, 18.57], [-1.84, 3.19, 20.01], [-1.84, 5.31, 21.45], [-7.33, -2.11, 24.42], [-1.81, 3.29, 25.89], [-1.84, 5.32, 27.42], [-1.84, 7.42, 6.92], [-3.68, 6.36, 8.36], [-1.84, -1.07, 9.79], [-1.84, 7.43, 12.71], [-3.68, 6.37, 14.15], [-1.84, -1.06, 15.6], [-1.84, 7.43, 18.57], [-3.68, 6.37, 20.01], [-1.84, -1.06, 21.45], [-1.87, 7.47, 24.41], [-3.61, 6.28, 25.89], [-1.9, -1.01, 27.32], [-6.44, -0.49, 41.13], [-4.6, -2.62, 40.38], [-7.36, -3.15, 39.19], [-6.44, -0.49, 38.17], [-4.6, -2.62, 37.16], [-7.36, -3.15, 36.01], [-6.44, -0.5, 34.92], [-4.7, -2.84, 33.66], [-7.16, -3.43, 31.72], [-6.41, -0.48, 31.85], [-4.63, -2.62, 30.67], [-7.27, -2.14, 28.91], [-7.36, 4.29, 41.13], [-5.52, 2.16, 40.38], [-8.28, 1.63, 39.19], [-7.36, 4.28, 38.17], [-5.52, 2.16, 37.16], [-8.28, 1.63, 36.01], [-7.36, 4.28, 34.92], [-5.66, 2.36, 33.64], [-8.16, 1.91, 31.73], [-7.37, 4.26, 29.47], [-5.5, 2.13, 30.66], [-1.84, 7.52, 28.92], [-2.76, 2.69, 41.13], [-0.93, 0.57, 40.38], [-3.69, 0.04, 39.19], [-2.77, 2.69, 38.17], [-0.93, 0.57, 37.16], [-3.68, 0.03, 36.01], [-2.76, 2.69, 34.92], [-0.68, 0.57, 33.66], [-3.68, 0.01, 32.92], [-2.75, 2.61, 31.84], [-0.94, 0.51, 30.68], [-3.67, -0.02, 29.27], [-3.68, 7.47, 41.13], [-1.84, 5.35, 40.38], [-4.61, 4.81, 39.19], [-3.69, 7.47, 38.17], [-1.85, 5.35, 37.16], [-4.6, 4.81, 36.01], [-3.68, 7.47, 34.92], [-1.84, 5.36, 33.87], [-4.93, 4.74, 31.7], [-3.75, 7.44, 31.84], [-1.84, 5.31, 30.99], [-3.75, 4.21, 28.9]], "largest_force_eV_per_A": 0.052}, "notes_on_the_results": {"warnings": ["The Fermi level has reached r²SCAN's own conduction band, whose carriers hold it back, so the barriers are less sure. The edges are read just behind the relaxed atoms.", "The joined cell has rearranged, moving an atom of Y in YAg by 2.2 Å, and another search could end elsewhere."]}, "run_times": ["structure search with the learned potential PET-MAD and D3 (132 atoms): 234 s on 16 vCPUs (AMD EPYC).", "r²SCAN+rVV10 potentials and edges of a bulk crystal in our DFT code (3 atoms): 11 s on 16 vCPUs (Intel Xeon).", "HSE06 band edges of a bulk crystal in our DFT code (3 atoms): 8 s on 16 vCPUs (AMD EPYC).", "r²SCAN+rVV10 relaxation of a slab in our DFT code, 5 runs (48 to 132 atoms): 47 to 571 s each on 16 vCPUs (AMD EPYC, Intel Xeon).", "r²SCAN+rVV10 single point of a slab in our DFT code, 5 runs (48 to 132 atoms): 60 to 326 s each on 16 vCPUs (AMD EPYC)."]}